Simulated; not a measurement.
{"formula": "Ta2Pt", "space_group": "Fmmm", "property": "orbital make-up of the electronic states", "method": {"name": "r²SCAN, with Löwdin's projections of the states", "program": "our DFT code", "known_error": "In our tests on 61 crystals, our DFT code and VASP agreed within 0.05 eV on a centre and 1 point on a share nine times in ten, but another choice of orbitals often changes a share by 10 to 60% of itself, and typically moves a centre by 0.1 eV, or by 0.3 for an early metal's d and 0.7 for a metal's p."}, "notes": ["Our DFT code projects the states on free atoms' orbitals, made orthogonal by Löwdin's method, and our own script averages over energy, so counts and shares are approximate.", "A shell's centre is the mean energy of the middle 80% of its filled states, over all its element's atoms, and its marks are the means around their 10% and 90% points. Its count includes its share of the bonds, so a formally empty shell has one too.", "Energies are from the Fermi level, and states are counted down to −12 eV, or −17 for Ta 5d. A shell may have gaps between its marks, so its centre is a mean and needn't be a level. Weight in a distant band can pull a mark far out, and the centre too.", "Densities of states are of both spins, and are converged to about 5%, except beside narrow peaks and in dips. Those at the Fermi level are averaged over about 0.1 eV, so beside a steep edge they take in its tail.", "The rest of the states lies in shells that aren't named, such as most elements' outer s, or in no orbital, as between the atoms. Most metals' empty p shells aren't projected on, so their neighbours' counts and shares take in part of that weight.", "These states are calculated without spin–orbit coupling, which would split Pt 5d and Ta 5d."], "caution": "The crystal's structure or ground state is in some doubt; see the notes after the results.", "values": {"filled_shells": {"Ta 5d": {"electrons_per_atom": 4.0, "centre_eV": -2.23, "lower_mark_eV": -5.3, "upper_mark_eV": -0.4}, "Pt 5d": {"electrons_per_atom": 8.8, "centre_eV": -4.1, "lower_mark_eV": -5.9, "upper_mark_eV": -1.8}}, "states_at_the_fermi_level_per_eV_per_atom": 0.87, "mean_states_per_eV_per_atom_in_ranges_from_the_fermi_level": {"−1.5 to 0 eV": 0.97, "−0.3 to 0 eV": 0.93, "0 to 0.3 eV": 0.71, "0 to 1.5 eV": 0.51}, "shares_at_the_fermi_level_percent": {"Ta 5d": 73, "Pt 5d": 12, "the rest": 15}, "states_at_the_fermi_level_per_eV_per_atom_of_its_element": {"Ta 5d": 0.96, "Pt 5d": 0.31}}, "structure": {"cell": {"a": 3.818, "b": 4.16, "c": 12.739}, "sites": [["Ta", "8i", 0, 0, 0.3384], ["Pt", "4a", 0, 0, 0]], "relaxed_in": "r²SCAN", "starting_structure": "a guess, made by putting other elements into a structure that a learned potential had relaxed, and scaling its cell"}, "ground_state": {"method": "r²SCAN", "program": "our DFT code", "energy_above_hull_meV_per_atom": 70, "magnetic_order": "none"}, "notes_on_the_results": {"notes": ["Within 1.5 eV of the Fermi level the density of states, per eV and atom and averaged over about 0.1 eV, is highest (1.38) at −1.20 eV. Within 1.5 eV of the Fermi level it is lowest (0.33) at +0.75 eV.", "The remaining notes are on the crystal's structure and ground state.", "Another structure of this formula, one built by analogy with a form of Nb₂Pt, in space group P4_2/mnm, lies 65 meV per atom below the crystal."]}, "run_times": {"this_property": ["Our DFT code, r²SCAN single point with density of states (3 atoms, 13×13×13 k-mesh, 24×24×24 k-mesh for the density of states): 16 s on 16 vCPUs (Intel Xeon)."]}}